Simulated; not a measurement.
{"material": "Fm-3m LaSb(100) on P6₃/mmc LiO(10-12)", "family": "metals on semiconductors and insulators", "design": {"substrate": "LiO", "film": "LaSb", "fit": 1}, "method": "One abrupt interface between two stoichiometric slabs in vacuum, at 0 K, with the film strained to the substrate. Indices are on the axes of each space group's standard setting. Each crystal was relaxed beforehand in r²SCAN+rVV10 in VASP. The learned potential PET-MAD ranked its faces and endings, and with D3 chose the arrangement, and but for magnetic metals and some other magnets set the film's thinning and inner displacements and each slab's far face, which DFT holds as they are. r²SCAN+rVV10 in our DFT code (PAW, 480 eV, dipole correction) relaxed up to 6 Å on each side of the interface, and the same atoms of each slab alone, for up to three pairs of endings. The values are those of the pair with the highest work of separation less the cost of its two cuts, which is the potential's less what the bare slabs gain in DFT. Band edges are those of the unstrained bulk crystals in HSE06, plus any spin–orbit shift from r²SCAN in VASP, lined up by the atoms' potentials in each slab's middle, and followed to the interface along any field there.", "check_against_measurements": {"summary": "The barriers were compared with published measurements on 249 pairs, whatever face was measured and with a pair's two barriers related by its measured gap, and were 0.45 eV off for electrons and 0.53 for holes (root mean square), with the largest misses on wide gaps. Their differences between two substrates under one metal beat predicting none, though for electrons only narrowly without the gaps of over 5 eV, but those between two metals on one substrate didn't: they were 0.44 eV off against 0.38, though 70% of those measured at 0.2 eV or more had the right sign. The works were compared with those of 62 pairs, mostly from liquid drops on ceramics or glass and then raised by 28% (the median by which the solid metals' calculated surface energies exceed their liquids' measured surface tensions), and were 0.76 J/m² too high on average, most of all on nitrides, SiC and diamond, and their differences were worse than predicting none (1.04 against 0.54 J/m²). The dipole is unchecked. Where two metals' barriers were calculated to differ by 0.65 eV or more, the measured difference was typically a third of that, so a ranking of metals is the calculation's, and may not hold in real contacts. The 25 electron barriers that were calculated at 0.6 eV or less, with 1.5 eV or more for holes, were 0.5 eV too low on average. About a fifth of the library was added after this comparison: most of its magnets, ordered alloys and semimetals, every crystal of over 24 atoms, and those with Pr, Nd or a noble gas. Eleven electron barriers with those metals, seven of them Cr's, were then 0.77 eV off, or 0.43 without Cr on BN, which was 2.2 eV too low. Three more were stopped unfinished.", "properties": {"electron barrier": {"bar": "missed, with an error in a change of substrate of 0.63 eV, against a bar of 0.40 and 1.31 for predicting no change", "least_change_taken_as_resolved": "0.65 eV"}, "hole barrier": {"bar": "missed, with an error in a change of substrate of 0.80 eV, against a bar of 0.40 and 1.71 for predicting no change", "least_change_taken_as_resolved": "0.8 eV"}}, "failed": {"a barrier's change between two metals on one substrate": "an error of 0.44 eV, against a bar of 0.40 and 0.38 for predicting no change", "work of separation": "an error in a change of 1.04 J/m², against a bar of 0.45 and 0.54 for predicting no change"}}, "known_limit": "Against measurements of liquid metals on crystals with a gap, this method's works of separation did worse than predicting no change. They are those of ideal, clean faces, and can be many times the measured ones, above all on diamond, SiC and nitrides.", "warnings": ["Nothing tests how far the two crystals would react in time, or whether this interface could be grown. Other faces, endings or oxygen contents can give very different values."], "caution": "Some of these results are doubtful; see the notes after them.", "substrate": {"formula": "LiO", "space_group": "P6_3/mmc", "lattice_lengths_A": [3.1, 3.1, 7.562], "face": "(10-12)", "cells_in_the_ending": 1, "outer_planes_before_relaxing": "O, LiO at 0.6 Å, Li₂O at 0.8 Å, Li at 1.2 Å", "on_the_relaxed_bare_face": "each element's outermost atom lies at a depth of 0.0 Å for O and 0.2 Å for Li", "hse06_gap_eV": 4.36, "r2scan_rvv10_gap_without_spin_orbit_coupling_eV": 2.72, "spin_orbit_coupling_included": false, "bare_ionisation_energy_eV": 6.34, "bare_electron_affinity_eV": 1.98}, "film": {"formula": "LaSb", "space_group": "Fm-3m", "lattice_lengths_A": [6.539, 6.539, 6.539], "face": "(100)", "cells_in_the_ending": 1, "outer_planes_before_relaxing": "LaSb, LaSb at 3.3 Å", "on_the_relaxed_bare_face": "each element's outermost atom lies at a depth of 0.0 Å for Sb and 0.1 Å for La", "note": "The lattice lengths are the unstrained crystal's, and the bare levels the strained film's.", "bare_work_function_eV": 3.91}, "fit": "4 cells of LaSb(100) on 3 of LiO(10-12), with [01-1] along [10-1-1], in 86.3 Å² and 224 atoms; the film is strained by +0.6% and +0.3% in the plane and +0.2% along its normal", "values": {"electron_barrier_eV": 2.29, "hole_barrier_eV": 2.08, "work_of_separation_J_per_m2": 2.06, "shortest_distance_across_A": 2.07, "interface_dipole_eV": -0.36}, "standard_errors": {"electron_barrier_eV": 0.1, "hole_barrier_eV": 0.1, "interface_dipole_eV": 0.1}, "definitions": {"electron_barrier_eV": "The substrate's conduction edge less the Fermi level.", "hole_barrier_eV": "The Fermi level less the substrate's valence edge.", "work_of_separation_J_per_m2": "The energy to part the interface into two relaxed slabs, with the film still strained.", "shortest_distance_across_A": "The shortest distance between an atom of the substrate and one of the film.", "interface_dipole_eV": "How far joining raises the film's levels against the substrate's, from where a common vacuum level puts them.", "standard_errors": "Rough allowances for tied endings, a field in a slab, charge in r²SCAN's bands or a semimetal's gap on the k-mesh. They aren't statistical, and leave out the method's own error."}, "search": ["the learned potential PET-MAD, with D3's dispersion, relaxed 32 placings of 2 pairs of endings, and has a work of separation of 2.26 J/m² for this one", "LiO ends, before relaxing and in one cell of its face, in O, LiO at 0.6 Å, Li₂O at 0.8 Å, Li at 1.2 Å", "LaSb ends, before relaxing and in one cell of its face, in LaSb, LaSb at 3.3 Å"], "other_endings": ["in the same DFT with LiO ending in LiO, Li at 0.4 Å, O at 1.2 Å, O at 1.7 Å (the cut goes through a plane of Li₂O₂, and leaves it partly filled, with LiO), which ranks 1.29 J/m² behind: electron barrier 1.40 eV, hole barrier 2.96 eV, dipole +2.11 eV and work of separation 0.80 J/m², with a bare ionisation energy of 4.76 eV for LiO and La–O nearest across (its joined cell's furthest atom, of O, moved 1.51 Å; less sure, for a rearranged joined cell)"], "bonding": "shortest distance across 2.07 Å (Sb–O, the film's atom first); contacts within 1.17 times their covalent radii and 0.7 Å of both atoms' shortest: Sb–O 1.2 per nm² at 2.07 Å, La–O 8.1 per nm² at 2.09–2.67 Å, Sb–Li 3.5 per nm² at 2.64–3.06 Å", "structure": {"cell_A": [[0.0, 9.275, 0.0], [-9.301, 0.0, 0.0], [0.0, 0.0, 43.2]], "symbols": "O Li O Li Li O Li O O Li O Li Li O Li O O Li O Li Li O Li O O Li O Li Li O Li O O Li O Li Li O Li O O Li O Li Li O Li O O Li O Li Li O Li O O Li O Li Li O Li O O Li O Li Li O Li O O Li O Li Li O Li O O Li O Li Li O Li O O Li O Li Li O Li O O Li O Li Li O Li O O Li O Li Li O Li O O Li O Li Li O Li O O Li O Li Li O Li O O Li O Li Li O Li O O Li O Li Li O Li O O Li O Li Li O Li O O Li O Li Li O Li O O Li O Li Li O Li O O Li O Li Li O Li O O Li O Li Li O Li O O Li O Li Li O Li O La Sb La Sb La Sb La Sb La Sb La Sb La Sb La Sb La Sb La Sb La Sb La Sb La Sb La Sb La Sb La Sb", "substrate_atoms": 192, "positions_from_the_learned_potential_A": [[-3.1, 1.16, 7.18], [-4.64, 5.27, 7.41], [-6.19, 6.24, 7.67], [-4.66, 7.88, 7.83], [-3.1, 2.79, 8.1], [-3.1, 9.12, 7.94], [-4.65, 0.95, 8.06], [-6.19, 4.9, 8.44], [-4.65, 2.67, 9.27], [-3.1, 6.64, 9.58], [-4.65, 7.76, 9.92], [-3.11, 9.22, 9.95], [-4.65, 4.55, 10.04], [-4.65, 1.39, 10.09], [-6.2, 2.48, 10.44], [-4.65, 6.49, 10.77], [-3.1, 4.19, 11.38], [-4.65, 8.2, 11.81], [-6.2, 0.07, 12.09], [-4.65, 1.5, 12.17], [-3.1, 6.14, 12.17], [-3.1, 2.93, 12.25], [-4.65, 4.08, 12.54], [-6.2, 8.09, 12.98], [-4.65, 5.74, 13.55], [-3.1, 0.48, 14.0], [-4.65, 1.62, 14.28], [-3.1, 3.06, 14.36], [-4.65, 7.69, 14.36], [-4.65, 4.49, 14.44], [-6.2, 5.63, 14.73], [-4.65, 0.37, 15.17], [-3.1, 7.3, 15.74], [-4.65, 2.03, 16.19], [-6.2, 3.18, 16.47], [-4.65, 4.61, 16.55], [-3.1, 9.25, 16.55], [-3.1, 6.04, 16.63], [-4.65, 7.19, 16.92], [-6.2, 1.92, 17.36], [-4.65, 8.85, 17.93], [-3.1, 3.59, 18.38], [-4.65, 4.73, 18.66], [-3.1, 6.17, 18.74], [-4.65, 1.53, 18.74], [-4.65, 7.6, 18.82], [-6.2, 8.74, 19.11], [-4.66, 3.47, 19.49], [-3.1, 1.11, 20.12], [-4.67, 5.16, 20.49], [-6.23, 6.34, 20.86], [-4.68, 7.75, 20.91], [-3.26, 3.13, 20.87], [-3.12, 9.16, 21.02], [-4.67, 1.13, 21.31], [-6.2, 5.06, 21.67], [-4.66, 2.82, 22.16], [-3.07, 6.62, 22.6], [-4.56, 7.61, 23.04], [-5.47, 8.97, 23.9], [-4.64, 4.58, 22.72], [-4.17, 0.98, 24.11], [-5.7, 2.2, 23.49], [-4.57, 6.3, 23.83], [-9.3, 1.16, 7.18], [-1.54, 5.27, 7.41], [-3.09, 6.24, 7.67], [-1.56, 7.88, 7.83], [-9.3, 2.79, 8.1], [-0.0, 9.12, 7.94], [-1.55, 0.95, 8.06], [-3.09, 4.9, 8.44], [-1.55, 2.67, 9.27], [-9.3, 6.64, 9.58], [-1.55, 7.76, 9.92], [-0.0, 9.22, 9.95], [-1.55, 4.55, 10.04], [-1.55, 1.39, 10.09], [-3.1, 2.48, 10.44], [-1.55, 6.49, 10.77], [-9.3, 4.19, 11.38], [-1.55, 8.2, 11.81], [-3.1, 0.07, 12.09], [-1.55, 1.5, 12.17], [-0.0, 6.14, 12.17], [-0.0, 2.93, 12.25], [-1.55, 4.08, 12.54], [-3.1, 8.09, 12.98], [-1.55, 5.74, 13.55], [-0.0, 0.48, 14.0], [-1.55, 1.62, 14.28], [-0.0, 3.06, 14.36], [-1.55, 7.69, 14.36], [-1.55, 4.49, 14.44], [-3.1, 5.63, 14.73], [-1.55, 0.37, 15.17], [-0.0, 7.3, 15.74], [-1.55, 2.03, 16.19], [-3.1, 3.18, 16.47], [-1.55, 4.61, 16.55], [-0.0, 9.25, 16.55], [-0.0, 6.04, 16.63], [-1.55, 7.19, 16.92], [-3.1, 1.92, 17.36], [-1.55, 8.85, 17.93], [-0.0, 3.59, 18.38], [-1.55, 4.73, 18.66], [-0.0, 6.17, 18.74], [-1.55, 1.53, 18.74], [-1.55, 7.6, 18.82], [-3.1, 8.74, 19.11], [-1.55, 3.47, 19.52], [-9.25, 1.08, 20.21], [-1.54, 5.13, 20.5], [-3.08, 6.3, 20.75], [-1.53, 7.69, 20.91], [-0.05, 3.08, 20.88], [-9.25, 9.11, 21.11], [-1.55, 1.02, 21.26], [-3.08, 5.03, 21.59], [-1.55, 2.7, 22.28], [-0.04, 6.58, 22.82], [-1.58, 7.76, 22.97], [-3.03, 9.11, 23.05], [-1.61, 4.66, 22.9], [-1.54, 1.43, 23.13], [-3.26, 2.3, 23.13], [-1.66, 6.5, 23.83], [-6.2, 1.16, 7.18], [-7.74, 5.27, 7.41], [-9.29, 6.24, 7.67], [-7.76, 7.88, 7.83], [-6.2, 2.79, 8.1], [-6.2, 9.12, 7.94], [-7.75, 0.95, 8.06], [-9.3, 4.9, 8.44], [-7.75, 2.67, 9.27], [-6.2, 6.64, 9.58], [-7.75, 7.76, 9.92], [-6.21, 9.22, 9.95], [-7.75, 4.55, 10.04], [-7.75, 1.39, 10.09], [-9.3, 2.48, 10.44], [-7.75, 6.49, 10.77], [-6.2, 4.19, 11.38], [-7.75, 8.2, 11.81], [-9.3, 0.07, 12.09], [-7.75, 1.5, 12.17], [-6.2, 6.14, 12.17], [-6.2, 2.93, 12.25], [-7.75, 4.08, 12.54], [-9.3, 8.09, 12.98], [-7.75, 5.74, 13.55], [-6.2, 0.48, 14.0], [-7.75, 1.62, 14.28], [-6.2, 3.06, 14.36], [-7.75, 7.69, 14.36], [-7.75, 4.49, 14.44], [-9.3, 5.63, 14.73], [-7.75, 0.37, 15.17], [-6.2, 7.3, 15.74], [-7.75, 2.03, 16.19], [-9.3, 3.18, 16.47], [-7.75, 4.61, 16.55], [-6.2, 9.25, 16.55], [-6.2, 6.04, 16.63], [-7.75, 7.19, 16.92], [-9.3, 1.92, 17.36], [-7.75, 8.85, 17.93], [-6.2, 3.59, 18.38], [-7.75, 4.73, 18.66], [-6.2, 6.17, 18.74], [-7.75, 1.53, 18.74], [-7.75, 7.6, 18.82], [-9.3, 8.74, 19.11], [-7.76, 3.48, 19.55], [-6.22, 1.11, 20.14], [-7.75, 5.12, 20.57], [-9.29, 6.24, 20.9], [-7.73, 7.74, 20.82], [-6.05, 3.12, 20.94], [-6.19, 9.15, 21.06], [-7.68, 1.03, 21.47], [-0.03, 4.96, 21.74], [-7.76, 2.64, 22.62], [-6.19, 6.62, 22.82], [-7.77, 6.6, 23.74], [-0.29, 9.21, 23.29], [-7.6, 4.62, 23.16], [-7.69, 1.54, 23.68], [-0.13, 2.55, 23.53], [-7.25, 4.03, 25.27], [-0.95, 4.08, 35.86], [-3.28, 1.76, 36.02], [-3.27, 1.76, 32.73], [-0.96, 4.08, 32.7], [-0.99, 4.1, 29.3], [-3.29, 1.76, 29.51], [-3.32, 1.47, 26.02], [-1.23, 4.0, 26.01], [-0.95, 8.72, 35.86], [-3.28, 6.4, 36.02], [-3.27, 6.4, 32.73], [-0.96, 8.72, 32.7], [-0.92, 8.7, 29.39], [-3.26, 6.4, 29.46], [-3.21, 6.58, 25.74], [-0.82, 8.81, 26.25], [-5.6, 4.08, 35.86], [-7.93, 1.76, 36.02], [-7.92, 1.76, 32.73], [-5.61, 4.08, 32.7], [-5.58, 4.11, 29.43], [-7.93, 1.83, 29.5], [-7.83, 1.93, 26.11], [-5.29, 4.05, 26.13], [-5.6, 8.72, 35.86], [-7.93, 6.4, 36.02], [-7.92, 6.4, 32.73], [-5.61, 8.72, 32.7], [-5.59, 8.7, 29.51], [-7.94, 6.35, 29.51], [-7.9, 6.3, 25.82], [-5.77, 8.66, 26.49]], "relaxed_positions_A": [[-3.1, 1.16, 7.18], [-4.64, 5.27, 7.41], [-6.19, 6.24, 7.67], [-4.66, 7.88, 7.83], [-3.1, 2.79, 8.1], [-3.1, 9.12, 7.94], [-4.65, 0.95, 8.06], [-6.19, 4.9, 8.44], [-4.65, 2.67, 9.27], [-3.1, 6.64, 9.58], [-4.65, 7.76, 9.92], [-3.11, 9.22, 9.95], [-4.65, 4.55, 10.04], [-4.65, 1.39, 10.09], [-6.2, 2.48, 10.44], [-4.65, 6.49, 10.77], [-3.1, 4.19, 11.38], [-4.65, 8.2, 11.81], [-6.2, 0.07, 12.09], [-4.65, 1.5, 12.17], [-3.1, 6.14, 12.17], [-3.1, 2.93, 12.25], [-4.65, 4.08, 12.54], [-6.2, 8.09, 12.98], [-4.65, 5.74, 13.55], [-3.1, 0.48, 14.0], [-4.65, 1.62, 14.28], [-3.1, 3.06, 14.36], [-4.65, 7.69, 14.36], [-4.65, 4.49, 14.44], [-6.2, 5.63, 14.73], [-4.65, 0.37, 15.17], [-3.1, 7.3, 15.74], [-4.65, 2.03, 16.19], [-6.2, 3.18, 16.47], [-4.65, 4.61, 16.55], [-3.1, 9.25, 16.55], [-3.1, 6.04, 16.63], [-4.65, 7.19, 16.92], [-6.2, 1.92, 17.36], [-4.65, 8.85, 17.93], [-3.1, 3.59, 18.38], [-4.65, 4.73, 18.66], [-3.1, 6.17, 18.74], [-4.65, 1.53, 18.74], [-4.65, 7.6, 18.82], [-6.2, 8.74, 19.11], [-4.65, 3.47, 19.5], [-3.12, 1.1, 20.14], [-4.66, 5.16, 20.5], [-6.23, 6.34, 20.91], [-4.68, 7.75, 20.96], [-3.25, 3.09, 20.93], [-3.14, 9.15, 21.06], [-4.7, 1.1, 21.34], [-6.18, 5.03, 21.68], [-4.7, 2.79, 22.22], [-3.05, 6.61, 22.64], [-4.52, 7.59, 23.18], [-5.48, 8.98, 24.02], [-4.64, 4.55, 22.75], [-4.22, 1.01, 24.28], [-5.89, 2.29, 23.53], [-4.56, 6.23, 23.89], [-9.3, 1.16, 7.18], [-1.54, 5.27, 7.41], [-3.09, 6.24, 7.67], [-1.56, 7.88, 7.83], [-9.3, 2.79, 8.1], [-0.0, 9.12, 7.94], [-1.55, 0.95, 8.06], [-3.09, 4.9, 8.44], [-1.55, 2.67, 9.27], [-9.3, 6.64, 9.58], [-1.55, 7.76, 9.92], [-0.0, 9.22, 9.95], [-1.55, 4.55, 10.04], [-1.55, 1.39, 10.09], [-3.1, 2.48, 10.44], [-1.55, 6.49, 10.77], [-9.3, 4.19, 11.38], [-1.55, 8.2, 11.81], [-3.1, 0.07, 12.09], [-1.55, 1.5, 12.17], [0.0, 6.14, 12.17], [0.0, 2.93, 12.25], [-1.55, 4.08, 12.54], [-3.1, 8.09, 12.98], [-1.55, 5.74, 13.55], [0.0, 0.48, 14.0], [-1.55, 1.62, 14.28], [0.0, 3.06, 14.36], [-1.55, 7.69, 14.36], [-1.55, 4.49, 14.44], [-3.1, 5.63, 14.73], [-1.55, 0.37, 15.17], [0.0, 7.3, 15.74], [-1.55, 2.03, 16.19], [-3.1, 3.18, 16.47], [-1.55, 4.61, 16.55], [0.0, 9.25, 16.55], [0.0, 6.04, 16.63], [-1.55, 7.19, 16.92], [-3.1, 1.92, 17.36], [-1.55, 8.85, 17.93], [0.0, 3.59, 18.38], [-1.55, 4.73, 18.66], [0.0, 6.17, 18.74], [-1.55, 1.53, 18.74], [-1.55, 7.6, 18.82], [-3.1, 8.74, 19.11], [-1.55, 3.46, 19.52], [-9.27, 1.08, 20.21], [-1.53, 5.11, 20.51], [-3.08, 6.29, 20.79], [-1.52, 7.69, 20.96], [-0.03, 3.03, 20.94], [-9.27, 9.11, 21.09], [-1.56, 1.0, 21.29], [-3.07, 5.01, 21.62], [-1.59, 2.69, 22.32], [-0.0, 6.54, 22.86], [-1.54, 7.74, 23.03], [-3.0, 9.12, 23.18], [-1.58, 4.63, 22.94], [-1.59, 1.41, 23.16], [-3.3, 2.27, 23.24], [-1.61, 6.47, 23.87], [-6.2, 1.16, 7.18], [-7.74, 5.27, 7.41], [-9.29, 6.24, 7.67], [-7.76, 7.88, 7.83], [-6.2, 2.79, 8.1], [-6.2, 9.12, 7.94], [-7.75, 0.95, 8.06], [-9.3, 4.9, 8.44], [-7.75, 2.67, 9.27], [-6.2, 6.64, 9.58], [-7.75, 7.76, 9.92], [-6.21, 9.22, 9.95], [-7.75, 4.55, 10.04], [-7.75, 1.39, 10.09], [-9.3, 2.48, 10.44], [-7.75, 6.49, 10.77], [-6.2, 4.19, 11.38], [-7.75, 8.2, 11.81], [-9.3, 0.07, 12.09], [-7.75, 1.5, 12.17], [-6.2, 6.14, 12.17], [-6.2, 2.93, 12.25], [-7.75, 4.08, 12.54], [-9.3, 8.09, 12.98], [-7.75, 5.74, 13.55], [-6.2, 0.48, 14.0], [-7.75, 1.62, 14.28], [-6.2, 3.06, 14.36], [-7.75, 7.69, 14.36], [-7.75, 4.49, 14.44], [-9.3, 5.63, 14.73], [-7.75, 0.37, 15.17], [-6.2, 7.3, 15.74], [-7.75, 2.03, 16.19], [-9.3, 3.18, 16.47], [-7.75, 4.61, 16.55], [-6.2, 9.25, 16.55], [-6.2, 6.04, 16.63], [-7.75, 7.19, 16.92], [-9.3, 1.92, 17.36], [-7.75, 8.85, 17.93], [-6.2, 3.59, 18.38], [-7.75, 4.73, 18.66], [-6.2, 6.17, 18.74], [-7.75, 1.53, 18.74], [-7.75, 7.6, 18.82], [-9.3, 8.74, 19.11], [-7.75, 3.47, 19.54], [-6.23, 1.1, 20.15], [-7.75, 5.11, 20.59], [-9.29, 6.23, 20.92], [-7.73, 7.71, 20.83], [-6.06, 3.09, 20.95], [-6.2, 9.14, 21.06], [-7.71, 0.98, 21.5], [-0.02, 4.94, 21.74], [-7.82, 2.56, 22.63], [-6.17, 6.58, 22.89], [-7.75, 6.44, 23.79], [-0.23, 9.24, 23.36], [-7.55, 4.54, 23.18], [-7.81, 1.42, 23.65], [-0.17, 2.5, 23.6], [-6.91, 3.79, 25.07], [-0.98, 4.02, 35.96], [-3.31, 1.69, 36.12], [-3.3, 1.69, 32.84], [-0.98, 4.01, 32.81], [-1.0, 4.02, 29.45], [-3.31, 1.71, 29.59], [-3.34, 1.43, 26.19], [-1.14, 3.9, 26.08], [-0.98, 8.65, 35.96], [-3.31, 6.33, 36.12], [-3.3, 6.33, 32.84], [-0.98, 8.65, 32.81], [-0.97, 8.63, 29.5], [-3.31, 6.3, 29.45], [-3.15, 6.56, 25.77], [-0.75, 8.77, 26.34], [-5.63, 4.02, 35.96], [-7.96, 1.69, 36.12], [-7.95, 1.69, 32.84], [-5.63, 4.01, 32.81], [-5.65, 4.01, 29.6], [-7.96, 1.72, 29.56], [-7.78, 1.88, 26.19], [-5.3, 4.09, 26.34], [-5.63, 8.65, 35.96], [-7.96, 6.33, 36.12], [-7.95, 6.33, 32.84], [-5.63, 8.65, 32.81], [-5.62, 8.64, 29.64], [-7.96, 6.3, 29.54], [-7.91, 6.14, 25.85], [-5.85, 8.53, 26.6]], "largest_force_eV_per_A": 0.068}, "notes_on_the_results": {"warnings": ["LaSb has few states at its Fermi level, which its faces, strain or doping can therefore move, and it's calculated without spin–orbit coupling. On this k-mesh its slab shows a gap of 0.20 eV, within which that level is unsure, and the standard errors allow half of it.", "The joined cell has rearranged, moving an atom of O in LiO by 3.1 Å, and another search could end elsewhere.", "The crystals have begun to react or mix, and the values include that. These atoms have lost at least half of their shortest bonds to their own crystal, and are bonded to the other: 1 Li of LiO (from O to Sb), 2 O of LiO (from O to La) and 1 O of LiO (from O to Sb)."]}, "run_times": ["structure search with the learned potential PET-MAD and D3 (224 atoms): 599 s on 16 vCPUs (AMD EPYC).", "r²SCAN+rVV10 potentials and edges of a bulk crystal in our DFT code (8 atoms): 4 s on 16 vCPUs (AMD EPYC).", "HSE06 band edges of a bulk crystal in our DFT code (8 atoms): 3 s on 16 vCPUs (AMD EPYC).", "r²SCAN+rVV10 relaxation of a slab in our DFT code, 5 runs (32 to 224 atoms): 74 to 1,456 s each on 16 vCPUs (Intel Xeon).", "r²SCAN+rVV10 single point of a slab in our DFT code, 2 runs (224 atoms): 390 to 432 s each on 60 vCPUs (AMD EPYC, Intel Xeon).", "r²SCAN+rVV10 single point of a slab in our DFT code, 3 runs (32 to 192 atoms): 189 to 642 s each on 16 vCPUs (AMD EPYC, Intel Xeon)."]}